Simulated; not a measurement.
{"series": "Sn clusters on bare RuO₂(110)", "what_changes": "the number of atoms", "about": "These values are gathered from the members' own records, and the series may have further members that aren't given here. A pair of members is compared in the methods that have both. The methods disagree on it if two put it in opposite orders, each by more than any stated margin, and it's otherwise too close to tell if one is within that margin. Signs are counted likewise. A percentage is null where the mean size is within the margin. Agreement between methods doesn't show that they're right.", "quantities": [{"quantity": "heaped less flat, for the whole cluster (positive if flat is lower), in eV", "methods_and_checks": ["Slab DFT in our DFT code, on the lowest flat and heaped clusters that a search with learned potentials and DFT found. Each semilocal method relaxed those, and any hybrid's or VASP's values are single points. A positive binding is a gain. One that breaks or much stretches a bond of the slab counts as reacted, and is used only where no other was found, or where most clusters react. A cluster is heaped if an atom sits on top of others, or stands over 1.2 Å above one and clearly further from the slab, so an upright one counts. Any other is called flat, and can be tilted, puckered or even three-dimensional. Either may be a saddle. This method missed our own marks against measurements. In r²SCAN+rVV10, dimers' binding on metals had a median error of 47% (0.09 eV; always guessing the measured median gives 34%), too strong in 6 of 14, with the right sign in 10 of 11 changes over 0.1 eV. Lone atoms' binding, nearly all on metals, had a median error of 26% (0.53 eV; always guessing the measured median gives 15%), too strong in 21 of 26, with the right sign in 48 of 62 changes over 0.1 eV. Whether the flat cluster of six is the lower gave the observed wetting in 50 of 59 pairs, and wrongly said 'wets' in 9 and 'does not wet' in 0, while guessing that metals alone are wetted gets 50. No nitride, silica or passivated face was among these. The search can miss a form's lowest cluster, and the slab, its mesh or a sheet's cell can be too small. A search of twice the effort from another seed, on 25 random pairs whose surface mostly stays intact, ended over 0.1 eV lower for 8 of 129 structures and as much higher for 1 (by at most 1.2 eV, or 11% of that one's binding against free atoms). It found 6 forms that the first hadn't, and missed 3. With a denser mesh (and a metal one layer thicker) or a wider sheet, the binding per atom of 12 clusters of four against free atoms moved by at most 0.09 eV (2%). Heaped less flat moved by at most 0.11 eV (10% of its mean size), but for one case whose new search missed the lowest heap, by 2.0 eV."], "members": [{"member": "2 atoms", "note": "Its own record lists doubts.", "PBEsol": 3.14}, {"member": "3 atoms", "note": "Its own record lists doubts.", "PBEsol": 1.89, "r²SCAN+rVV10": 2.23, "RPBE": 1.33}, {"member": "4 atoms", "note": "Its own record lists doubts.", "PBEsol": 1.67, "r²SCAN+rVV10": 1.67}, {"member": "5 atoms", "note": "Its own record lists doubts.", "PBEsol": 1.36, "r²SCAN+rVV10": 1.38, "RPBE": 1.08}, {"member": "6 atoms", "note": "Its flat form's atoms differ in height by 1.0 Å, so that form isn't a level layer. Its own record lists doubts.", "PBEsol": 0.93, "r²SCAN+rVV10": 1.06, "RPBE": 0.71}], "agreement": {"margin": 0.05, "all methods": {"on_each_member's_sign": {"agree": 4, "disagree": 0}, "on_each_pair's_order": {"agree": 6, "disagree": 0}}, "r²SCAN+rVV10 against PBEsol": {"on_each_member's_sign": {"agree": 4, "disagree": 0}, "on_each_pair's_order": {"agree": 6, "disagree": 0}, "mean_difference": 0.122, "mean_absolute_difference_as_percent_of_the_mean_size": 8.4, "mean_absolute_difference_in_changes_between_members_as_percent_of_their_mean_size": 35.4}, "RPBE against PBEsol": {"on_each_member's_sign": {"agree": 3, "disagree": 0}, "on_each_pair's_order": {"agree": 3, "disagree": 0}, "mean_difference": -0.353, "mean_absolute_difference_as_percent_of_the_mean_size": 25.4, "mean_absolute_difference_in_changes_between_members_as_percent_of_their_mean_size": 35.4}}}, {"quantity": "binding of the last atom, against a lone adatom, in eV", "methods_and_checks": ["Slab DFT in our DFT code, on the lowest flat and heaped clusters that a search with learned potentials and DFT found. Each semilocal method relaxed those, and any hybrid's or VASP's values are single points. A positive binding is a gain. One that breaks or much stretches a bond of the slab counts as reacted, and is used only where no other was found, or where most clusters react. A cluster is heaped if an atom sits on top of others, or stands over 1.2 Å above one and clearly further from the slab, so an upright one counts. Any other is called flat, and can be tilted, puckered or even three-dimensional. Either may be a saddle. This method missed our own marks against measurements. In r²SCAN+rVV10, dimers' binding on metals had a median error of 47% (0.09 eV; always guessing the measured median gives 34%), too strong in 6 of 14, with the right sign in 10 of 11 changes over 0.1 eV. Lone atoms' binding, nearly all on metals, had a median error of 26% (0.53 eV; always guessing the measured median gives 15%), too strong in 21 of 26, with the right sign in 48 of 62 changes over 0.1 eV. Whether the flat cluster of six is the lower gave the observed wetting in 50 of 59 pairs, and wrongly said 'wets' in 9 and 'does not wet' in 0, while guessing that metals alone are wetted gets 50. No nitride, silica or passivated face was among these. The search can miss a form's lowest cluster, and the slab, its mesh or a sheet's cell can be too small. A search of twice the effort from another seed, on 25 random pairs whose surface mostly stays intact, ended over 0.1 eV lower for 8 of 129 structures and as much higher for 1 (by at most 1.2 eV, or 11% of that one's binding against free atoms). It found 6 forms that the first hadn't, and missed 3. With a denser mesh (and a metal one layer thicker) or a wider sheet, the binding per atom of 12 clusters of four against free atoms moved by at most 0.09 eV (2%). Heaped less flat moved by at most 0.11 eV (10% of its mean size), but for one case whose new search missed the lowest heap, by 2.0 eV."], "members": [{"member": "2 atoms", "note": "Its own record lists doubts.", "PBEsol": 0.03}, {"member": "3 atoms", "note": "Its own record lists doubts.", "PBEsol": -0.16}, {"member": "4 atoms", "note": "Its own record lists doubts.", "PBEsol": -0.03, "r²SCAN+rVV10": -0.41, "RPBE": -0.18}, {"member": "5 atoms", "note": "Its own record lists doubts.", "PBEsol": 0.06, "r²SCAN+rVV10": -0.12, "RPBE": -0.21}, {"member": "6 atoms", "note": "Its flat form's atoms differ in height by 1.0 Å, so that form isn't a level layer. Its own record lists doubts.", "PBEsol": -0.35, "r²SCAN+rVV10": -0.55, "RPBE": -0.36}], "agreement": {"margin": 0.05, "all methods": {"on_each_member's_sign": {"agree": 1, "disagree": 1, "too_close_to_tell": 1}, "on_each_pair's_order": {"agree": 2, "disagree": 0, "too_close_to_tell": 1}}, "r²SCAN+rVV10 against PBEsol": {"on_each_member's_sign": {"agree": 1, "disagree": 1, "too_close_to_tell": 1}, "on_each_pair's_order": {"agree": 3, "disagree": 0}, "mean_difference": -0.253, "mean_absolute_difference_as_percent_of_the_mean_size": 172.7, "mean_absolute_difference_in_changes_between_members_as_percent_of_their_mean_size": 48.8}, "RPBE against PBEsol": {"on_each_member's_sign": {"agree": 1, "disagree": 1, "too_close_to_tell": 1}, "on_each_pair's_order": {"agree": 2, "disagree": 0, "too_close_to_tell": 1}, "mean_difference": -0.143, "mean_absolute_difference_as_percent_of_the_mean_size": 97.7, "mean_absolute_difference_in_changes_between_members_as_percent_of_their_mean_size": 63.4}}}]}